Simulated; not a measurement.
{"property": "nucleation of a metal on a surface: a small cluster, flat against heaped", "metal": "Ir", "atoms": 2, "substrate": "bare MgO(100)", "series": ["Ir clusters on bare MgO(100), by the number of atoms", "Clusters of 2 atoms on bare MgO(100), by the metal", "Clusters of 2 Ir atoms, by the substrate"], "slab": "The slab was cut from the bulk crystal, with 3 planes, of which the lowest is held. Its back is bare and relaxed. Its cell has 96 atoms.", "method": "Plane-wave PAW DFT, with a dipole correction, a 2×2 k-mesh shifted off Γ and 0.03 eV of Gaussian smearing, from which the energies are extrapolated to none. r²SCAN+rVV10 (cutoff 570 eV) chose the structures. PBEsol (510 eV) and rev-vdW-DF2 (510 eV) relaxed those again wherever they give a value, with no wider search. All are on r²SCAN+rVV10's lattice. HSE06+D3(BJ) (510 eV) gives single points on r²SCAN+rVV10's structures. In the DFT code each final energy had a search for lower electronic states with collinear spins, which doesn't try every magnetic order. There is no spin–orbit, zero-point or thermal term, and no vibrations were calculated. The free atom is in each method's lowest state, which needn't be the real atom's.", "search": "The learned potentials PET-MAD-S v1.6.0 and PET-OMat-S v1.0.0 (with D3) and a third one relaxed 350 random, grown and altered starts, and any that split or came within 4.3 Å of its periodic image was dropped. r²SCAN+rVV10 at 450 eV on a 1×1 k-mesh shifted off Γ began to relax 12 of their low structures, and went on with 7, of which 2 had the full settings. A potential also chose some of the relaxations' steps, but every structure here ends on DFT's own forces (at most 0.06 eV/Å, or 0.08 in the other relaxed methods).", "definitions": "A cluster is heaped if an atom sits on top of others, or stands over 1.2 Å above one and clearly further from the slab, so an upright one counts. Any other is called flat, and can be tilted, puckered or even three-dimensional. Either may be a saddle. One under which a bond of the slab has parted counts apart, as reacted. Reactions, alloying and defects weren't searched for. But for their difference, the energies are of the lower of flat and heaped, and a positive binding is a gain.", "known_errors": "This method missed our own marks against measurements. In r²SCAN+rVV10, dimers' binding on metals had a median error of 47% (0.09 eV; always guessing the measured median gives 34%), too strong in 6 of 14, with the right sign in 10 of 11 changes over 0.1 eV. Lone atoms' binding, nearly all on metals, had a median error of 26% (0.53 eV; always guessing the measured median gives 15%), too strong in 21 of 26, with the right sign in 48 of 62 changes over 0.1 eV. Whether the flat cluster of six is the lower gave the observed wetting in 50 of 59 pairs, and wrongly said 'wets' in 9 and 'does not wet' in 0, while guessing that metals alone are wetted gets 50. No nitride, silica or passivated face was among these. A search of twice the effort from another seed, on 25 random pairs of this sort, ended over 0.1 eV lower for 8 of 129 structures and as much higher for 1 (by at most 1.2 eV, or 11% of that one's binding against free atoms). It found 6 forms that the first hadn't, and missed 3. With a denser mesh (and a metal one layer thicker) or a wider sheet, the binding per atom of 12 clusters of four against free atoms moved by at most 0.09 eV (2%). Heaped less flat moved by at most 0.11 eV (10% of its mean size), but for one case whose new search missed the lowest heap, by 2.0 eV.", "energies_eV": {"heaped less flat, for the whole cluster (positive if flat is lower)": {"r²SCAN+rVV10": 0.11, "PBEsol": 0.05, "rev-vdW-DF2": -0.14, "HSE06+D3(BJ)": 0.16}, "binding per atom, against lone adatoms": {"r²SCAN+rVV10": 1.24, "PBEsol": 1.41, "rev-vdW-DF2": 1.3, "HSE06+D3(BJ)": 1.04}, "binding of the last atom, against a lone adatom": {"r²SCAN+rVV10": 2.49, "PBEsol": 2.82, "rev-vdW-DF2": 2.59, "HSE06+D3(BJ)": 2.08}, "energy per atom over the bulk metal": {"r²SCAN+rVV10": 4.25, "PBEsol": 4.55, "rev-vdW-DF2": 4.23}, "binding per atom, against free atoms": {"r²SCAN+rVV10": 3.33, "PBEsol": 3.83, "rev-vdW-DF2": 3.48, "HSE06+D3(BJ)": 3.1}}, "agreement_on_the_sign": {"heaped less flat, for the whole cluster (positive if flat is lower)": "the methods disagree", "binding per atom, against lone adatoms": "all 4 methods agree"}, "structures_in_r²SCAN+rVV10": {"surface_cell_ang": [[11.87, 0.0], [0.0, 11.87]], "flat": {"shape": "a line", "raised_atoms": 0, "distances_between_neighbours_ang": [2.31], "each_atom's_nearest_in_the_slab_ang": ["O 2.06", "O 2.06"], "heights_over_the_clean_slab's_highest_atom_but_H_ang": [2.03, 2.03], "largest_move_of_a_slab_atom_but_H_ang": 0.17, "bader_charge_e": -0.55, "atoms'_Hirshfeld_moments_muB": [1.8, 1.8], "moment_of_the_cell_muB": 4.0, "highest_filled_and_lowest_empty_level_on_the_mesh_from_the_vacuum_eV": [-4.58, -3.33], "binding_within_the_cluster_lifted_off_and_frozen_eV": 3.92, "binding_of_that_frozen_cluster_to_the_slab_eV": 2.73, "distance_to_its_periodic_image_ang": 9.6, "atoms_from_its_middle_ang": ["Ir 1.16 0.00 0.00", "Ir -1.16 0.00 0.00"], "nearest_slab_atoms_ang": ["O -1.57 0.00 -2.01", "O 1.57 0.00 -2.02", "Mg 0.00 1.62 -1.98", "Mg 0.00 -1.62 -1.98", "Mg 3.02 -1.53 -2.05", "Mg 3.01 1.53 -2.05", "Mg -3.02 -1.54 -2.05", "Mg -3.02 1.54 -2.05"]}, "heaped": {"shape": "a line", "raised_atoms": 1, "distances_between_neighbours_ang": [2.24], "each_atom's_nearest_in_the_slab_ang": ["O 4.26", "O 2.01"], "heights_over_the_clean_slab's_highest_atom_but_H_ang": [4.25, 2.01], "largest_move_of_a_slab_atom_but_H_ang": 0.09, "bader_charge_e": -0.3, "atoms'_Hirshfeld_moments_muB": [2.4, 1.3], "moment_of_the_cell_muB": 4.0, "highest_filled_and_lowest_empty_level_on_the_mesh_from_the_vacuum_eV": [-4.59, -3.81], "binding_within_the_cluster_lifted_off_and_frozen_eV": 4.06, "binding_of_that_frozen_cluster_to_the_slab_eV": 2.48, "distance_to_its_periodic_image_ang": 11.9, "atoms_from_its_middle_ang": ["Ir 0.01 0.00 1.12", "Ir -0.01 0.00 -1.12"], "nearest_slab_atoms_ang": ["O -0.01 0.00 -3.14", "Mg 1.53 -1.54 -3.14", "Mg 1.53 1.54 -3.14", "Mg -1.55 -1.54 -3.14", "Mg -1.55 1.54 -3.14"]}}, "states_in_HSE06+D3(BJ)": {"flat": {"moment_of_the_cell_muB": 4.0, "highest_filled_and_lowest_empty_level_on_the_mesh_from_the_vacuum_eV": [-4.93, -2.69]}, "heaped": {"moment_of_the_cell_muB": 4.0, "highest_filled_and_lowest_empty_level_on_the_mesh_from_the_vacuum_eV": [-5.16, -3.32]}, "clean slab": {"band_edges_from_the_vacuum_on_a_2x2_mesh_through_Gamma_eV": [-6.11, -1.22]}, "D3's_part_of_heaped_less_flat_which_can_jump_with_coordination_eV": 0.29}, "lone_adatom": {"binding_against_the_free_atom_eV": {"r²SCAN+rVV10": 2.08, "PBEsol": 2.41, "rev-vdW-DF2": 2.18, "HSE06+D3(BJ)": 2.06}, "in_r²SCAN+rVV10": {"each_atom's_nearest_in_the_slab_ang": ["O 1.98"], "heights_over_the_clean_slab's_highest_atom_but_H_ang": [1.96], "largest_move_of_a_slab_atom_but_H_ang": 0.08, "bader_charge_e": -0.35, "atoms'_Hirshfeld_moments_muB": [1.0], "moment_of_the_cell_muB": 1.0, "highest_filled_and_lowest_empty_level_on_the_mesh_from_the_vacuum_eV": [-4.47, -3.38]}}, "free_atom's_unpaired_electrons": {"r²SCAN+rVV10": 3.0, "PBEsol": 3.0, "rev-vdW-DF2": 3.0, "HSE06+D3(BJ)": 3.0}, "bulk_metal_cohesive_energy_eV": {"r²SCAN+rVV10": 7.58, "PBEsol": 8.38, "rev-vdW-DF2": 7.71}, "clean_slab_in_r²SCAN+rVV10": {"band_edges_from_the_vacuum_on_a_2x2_mesh_through_Gamma_eV": [-5.46, -1.36]}, "run_times": ["relaxations with a learned potential, and not DFT, 4 runs (97 to 98 atoms): 1 to 11 s each on one shared H100.", "search for a cluster's structures on the learned potential PET-MAD-S v1.6.0, 2 runs (97 to 98 atoms): 209 to 414 s each on 8 vCPUs (AMD EPYC).", "search for a cluster's structures on the learned potential PET-OMat-S v1.0.0, 2 runs (97 to 98 atoms): 186 to 244 s each on 8 vCPUs (AMD EPYC, Intel Xeon).", "r²SCAN+rVV10 points of a first look at a cluster, in the DFT code, 4 runs (97 to 98 atoms): 272 to 586 s each on 8 vCPUs (Intel Xeon).", "r²SCAN+rVV10 points of a first look at a cluster (first steps chosen on PET-MAD-S v1.6.0, corrected to them), in the DFT code, 6 runs (97 to 98 atoms): 231 to 1,097 s each on 8 vCPUs (AMD EPYC, Intel Xeon).", "r²SCAN+rVV10 points of a first look at a cluster (first steps chosen on PET-OMat-S v1.0.0, corrected to them), in the DFT code, 5 runs (97 to 98 atoms): 381 to 960 s each on 8 vCPUs (AMD EPYC, Intel Xeon).", "r²SCAN+rVV10 points that relax a cluster, in the DFT code, 3 runs (98 atoms): 95 to 126 s each on 8 vCPUs (AMD EPYC, Intel Xeon).", "r²SCAN+rVV10 points that relax a cluster (first steps chosen on PET-MAD-S v1.6.0, corrected to them), in the DFT code, 3 runs (97 to 98 atoms): 156 to 662 s each on 8 vCPUs (AMD EPYC, Intel Xeon).", "r²SCAN+rVV10 points that relax a cluster (first steps chosen on PET-OMat-S v1.0.0, corrected to them), in the DFT code, 3 runs (97 to 98 atoms): 290 to 2,646 s each on 8 vCPUs (AMD EPYC, Intel Xeon).", "r²SCAN+rVV10 points that relax a cluster, with the search for lower states, in the DFT code (98 atoms): 490 s on 16 vCPUs (AMD EPYC).", "r²SCAN+rVV10 points that relax a cluster, with the search for lower states (first steps chosen on PET-MAD-S v1.6.0, corrected to them), in the DFT code, 2 runs (97 to 98 atoms): 633 to 1,411 s each on 16 vCPUs (AMD EPYC, Intel Xeon).", "PBEsol points that relax a cluster, with the search for lower states, in the DFT code (98 atoms): 296 s on 16 vCPUs (AMD EPYC).", "rev-vdW-DF2 points that relax a cluster, with the search for lower states, in the DFT code (98 atoms): 296 s on 16 vCPUs (AMD EPYC).", "HSE06+D3(BJ) single point of a cluster on its slab, with the search for lower states, in the DFT code, 3 runs (97 to 98 atoms): 70 to 177 s each on one H200.", "r²SCAN+rVV10 single points of a cluster lifted off its slab, with the search for lower states, in the DFT code, 2 runs (2 atoms): 168 to 426 s each on 8 vCPUs (AMD EPYC, Intel Xeon).", "PBEsol points that relax a cluster, with the search for lower states (first steps chosen on PET-MAD-S v1.6.0, corrected to them), in the DFT code, 2 runs (97 to 98 atoms): 331 to 576 s each on 16 vCPUs (AMD EPYC, Intel Xeon).", "rev-vdW-DF2 points that relax a cluster, with the search for lower states (first steps chosen on PET-MAD-S v1.6.0, corrected to them), in the DFT code, 2 runs (97 to 98 atoms): 153 to 503 s each on 16 vCPUs (AMD EPYC, Intel Xeon).", "r²SCAN+rVV10 relaxation of a clean slab (96 atoms): 110 s on 16 vCPUs (AMD EPYC).", "test of whether clusters break a slab's bonds, on the learned potential PET-MAD-S v1.6.0 (100 atoms): 200 s on 4 vCPUs (AMD EPYC).", "test of whether clusters break a slab's bonds, on the learned potential PET-OMat-S v1.0.0 (100 atoms): 157 s on 4 vCPUs (AMD EPYC).", "drawing of a cluster's random starts, 14 runs (97 to 102 atoms): 2 to 3 s each on 4 vCPUs (AMD EPYC).", "r²SCAN+rVV10 points that relax a cluster, with the search for lower states (first steps chosen on PET-OMat-S v1.0.0, corrected to them), in the DFT code (97 atoms): 1,082 s on 16 vCPUs (AMD EPYC).", "PBEsol relaxation of a clean slab, 2 runs (96 atoms): 14 to 66 s each on 16 vCPUs (AMD EPYC).", "rev-vdW-DF2 relaxation of a clean slab, 2 runs (96 atoms): 28 to 109 s each on 16 vCPUs (AMD EPYC).", "r²SCAN+rVV10 single point of a clean slab, with the search for lower states, in the DFT code (96 atoms): 92 s on 16 vCPUs (AMD EPYC).", "r²SCAN+rVV10 states of a free atom in the DFT code (1 atoms): 242 s on 8 vCPUs (AMD EPYC).", "r²SCAN+rVV10 relaxation of a bulk metal in the DFT code (1 atoms): 12 s on 8 vCPUs (AMD EPYC).", "r²SCAN+rVV10 single point of a clean slab, for its band edges, in the DFT code (96 atoms): 9 s on one H200.", "PBEsol single point of a clean slab, with the search for lower states, in the DFT code (96 atoms): 52 s on 16 vCPUs (AMD EPYC).", "PBEsol states of a free atom in the DFT code (1 atoms): 33 s on 8 vCPUs (AMD EPYC).", "PBEsol relaxation of a bulk metal in the DFT code (1 atoms): 8 s on 8 vCPUs (AMD EPYC).", "rev-vdW-DF2 single point of a clean slab, with the search for lower states, in the DFT code (96 atoms): 68 s on 16 vCPUs (AMD EPYC).", "rev-vdW-DF2 states of a free atom in the DFT code (1 atoms): 81 s on 8 vCPUs (AMD EPYC).", "rev-vdW-DF2 relaxation of a bulk metal in the DFT code (1 atoms): 10 s on 8 vCPUs (AMD EPYC).", "HSE06+D3(BJ) single point of a clean slab, with the search for lower states, in the DFT code (96 atoms): 44 s on one H200.", "HSE06+D3(BJ) states of a free atom in the DFT code (1 atoms): 86 s on 8 vCPUs (AMD EPYC).", "HSE06+D3(BJ) single point of a clean slab, for its band edges, in the DFT code (96 atoms): 10 s on one H100."]}